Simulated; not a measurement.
{"property": "nucleation of a metal on a surface: a small cluster, flat against heaped", "metal": "Mn", "atoms": 4, "substrate": "bare TaC(100)", "series": ["Mn clusters on bare TaC(100), by the number of atoms", "Clusters of 4 atoms on bare TaC(100), by the metal", "Clusters of 4 Mn atoms, by the substrate"], "slab": "The slab was cut from the bulk crystal, with 4 atomic layers. The lowest 2 are held at the bulk's places. Its cell has 104 atoms. ", "method": "Plane-wave PAW DFT, with a dipole correction, a 3×3 k-mesh and 0.15 eV of Gaussian smearing, from which the energies are extrapolated to none. r²SCAN+rVV10 (cutoff 510 eV) chose the structures. RPBE (420 eV) and PBEsol (420 eV) relaxed those again wherever they give a value, with no wider search. All are on r²SCAN+rVV10's lattice. In the DFT code each final energy had a search for lower electronic states with collinear spins, which doesn't try every magnetic order. There is no spin–orbit, zero-point or thermal term, and no vibrations were calculated. The free atom is in each method's lowest state, which needn't be the real atom's.", "search": "The learned potentials PET-MAD-S v1.6.0 and PET-OMat-S v1.0.0 (with D3) and a third one relaxed 450 random, grown and altered starts, and any that split or came within 4.3 Å of its periodic image was dropped. r²SCAN+rVV10 at 450 eV on a 2×2 k-mesh shifted off Γ began to relax 17 of their low structures, and went on with 8, of which 4 had the full settings. A potential also chose some of the relaxations' steps, but every structure here ends on DFT's own forces (at most 0.06 eV/Å, or 0.08 in the other relaxed methods).", "definitions": "A cluster is heaped if an atom sits on top of others, or stands over 1.2 Å above one and clearly further from the slab, so an upright one counts. Any other is called flat, and can be tilted, puckered or even three-dimensional. Either may be a saddle. One under which a bond of the slab has parted counts apart, as reacted. Reactions, alloying and defects weren't searched for. But for their difference, the energies are of the lower of flat and heaped, and a positive binding is a gain.", "known_errors": "This method missed our own marks against measurements. In r²SCAN+rVV10, dimers' binding on metals had a median error of 47% (0.09 eV; always guessing the measured median gives 34%), too strong in 6 of 14, with the right sign in 10 of 11 changes over 0.1 eV. Lone atoms' binding, nearly all on metals, had a median error of 26% (0.53 eV; always guessing the measured median gives 15%), too strong in 21 of 26, with the right sign in 48 of 62 changes over 0.1 eV. Whether the flat cluster of six is the lower gave the observed wetting in 50 of 59 pairs, and wrongly said 'wets' in 9 and 'does not wet' in 0, while guessing that metals alone are wetted gets 50. No nitride, silica or passivated face was among these. A search of twice the effort from another seed, on 25 random pairs of this sort, ended over 0.1 eV lower for 8 of 129 structures and as much higher for 1 (by at most 1.2 eV, or 11% of that one's binding against free atoms). It found 6 forms that the first hadn't, and missed 3. With a denser mesh (and a metal one layer thicker) or a wider sheet, the binding per atom of 12 clusters of four against free atoms moved by at most 0.09 eV (2%). Heaped less flat moved by at most 0.11 eV (10% of its mean size), but for one case whose new search missed the lowest heap, by 2.0 eV.", "energies_eV": {"heaped less flat, for the whole cluster (positive if flat is lower)": {"r²SCAN+rVV10": 1.81, "RPBE": 1.16, "PBEsol": 1.9}, "binding per atom, against lone adatoms": {"r²SCAN+rVV10": 0.77, "RPBE": 0.78, "PBEsol": 1.0}, "binding of the last atom, against a lone adatom": {"r²SCAN+rVV10": 1.3, "RPBE": 1.39, "PBEsol": 2.01}, "binding per atom, against free atoms": {"r²SCAN+rVV10": 2.95, "RPBE": 2.47, "PBEsol": 3.6}, "binding against two clusters, of 2 and 2 atoms": {"r²SCAN+rVV10": 1.29, "RPBE": 1.25, "PBEsol": 1.77}}, "agreement_on_the_sign": {"heaped less flat, for the whole cluster (positive if flat is lower)": "all 3 methods agree", "binding per atom, against lone adatoms": "all 3 methods agree"}, "structures_in_r²SCAN+rVV10": {"surface_cell_ang": [[11.35, 0.0], [0.0, 11.35]], "flat": {"shape": "planar", "raised_atoms": 0, "distances_between_neighbours_ang": [2.74, 2.74, 2.74, 2.74], "each_atom's_nearest_in_the_slab_ang": ["C 2.05", "C 2.04", "C 2.04", "C 2.05"], "heights_over_the_clean_slab's_highest_atom_but_H_ang": [1.97, 1.97, 1.97, 1.97], "largest_move_of_a_slab_atom_but_H_ang": 0.09, "bader_charge_e": 1.09, "atoms'_Hirshfeld_moments_muB": [4.5, -4.5, -4.5, 4.5], "moment_of_the_cell_muB": 0.0, "work_function_eV": 4.23, "binding_within_the_cluster_lifted_off_and_frozen_eV": 2.88, "binding_of_that_frozen_cluster_to_the_slab_eV": 8.94, "distance_to_its_periodic_image_ang": 7.6, "atoms_from_its_middle_ang": ["Mn -1.90 -0.38 0.00", "Mn -0.38 1.90 0.00", "Mn 0.38 -1.90 0.00", "Mn 1.90 0.38 0.00"], "nearest_slab_atoms_ang": ["C -0.44 2.20 -2.02", "C 0.44 -2.20 -2.02", "C 2.20 0.44 -2.02", "C -2.20 -0.44 -2.02", "Ta 0.00 0.00 -2.16", "Ta 1.78 2.67 -2.08", "Ta -1.78 -2.67 -2.08", "Ta 2.67 -1.78 -2.08", "Ta -2.67 1.78 -2.08", "Ta 0.88 -4.39 -2.12", "Ta -0.88 4.39 -2.12", "Ta -4.39 -0.88 -2.12", "Ta 4.39 0.88 -2.12"]}, "heaped": {"shape": "three-dimensional", "raised_atoms": 2, "distances_between_neighbours_ang": [2.49, 2.49, 2.49, 2.49, 2.98, 3.07], "each_atom's_nearest_in_the_slab_ang": ["C 1.91", "C 1.91", "Ta 3.19", "Ta 3.21"], "heights_over_the_clean_slab's_highest_atom_but_H_ang": [1.84, 1.84, 3.11, 3.12], "largest_move_of_a_slab_atom_but_H_ang": 0.14, "bader_charge_e": 0.55, "atoms'_Hirshfeld_moments_muB": [3.8, 3.8, -4.5, -4.5], "moment_of_the_cell_muB": -2.1, "work_function_eV": 3.55, "binding_within_the_cluster_lifted_off_and_frozen_eV": 3.42, "binding_of_that_frozen_cluster_to_the_slab_eV": 6.59, "distance_to_its_periodic_image_ang": 9.0, "atoms_from_its_middle_ang": ["Mn 0.85 1.28 -0.64", "Mn -0.86 -1.27 -0.64", "Mn 1.24 -0.83 0.63", "Mn -1.24 0.83 0.65"], "nearest_slab_atoms_ang": ["C 0.88 1.32 -2.55", "C -0.88 -1.31 -2.55", "Ta -1.40 0.94 -2.56", "Ta 1.39 -0.93 -2.56", "Ta -3.10 -1.76 -2.60", "Ta 3.10 1.76 -2.60", "Ta 0.43 3.54 -2.60", "Ta -0.43 -3.54 -2.60"]}}, "lone_adatom": {"binding_against_the_free_atom_eV": {"r²SCAN+rVV10": 2.19, "RPBE": 1.69, "PBEsol": 2.6}, "in_r²SCAN+rVV10": {"each_atom's_nearest_in_the_slab_ang": ["C 2.02"], "heights_over_the_clean_slab's_highest_atom_but_H_ang": [1.96], "largest_move_of_a_slab_atom_but_H_ang": 0.09, "bader_charge_e": 0.28, "atoms'_Hirshfeld_moments_muB": [4.7], "moment_of_the_cell_muB": 4.1, "work_function_eV": 3.85}}, "free_atom's_unpaired_electrons": {"r²SCAN+rVV10": 5.0, "RPBE": 5.0, "PBEsol": 5.0}, "clean_slab_in_r²SCAN+rVV10": {"work_function_eV": 3.57}, "other_runs": "Those of the lone adatom, the clean slab and the other references are in this pair's record of two atoms, and each smaller cluster's in its own.", "run_times": ["relaxations with a learned potential, and not DFT, 4 runs (108 atoms): 1 to 12 s each on one shared H100.", "search for a cluster's structures on the learned potential PET-MAD-S v1.6.0 (108 atoms): 667 s on 8 vCPUs (AMD EPYC).", "search for a cluster's structures on the learned potential PET-OMat-S v1.0.0 (108 atoms): 376 s on 8 vCPUs (Intel Xeon).", "r²SCAN+rVV10 points of a first look at a cluster, in the DFT code, 4 runs (108 atoms): 22 to 33 s each on one H100.", "r²SCAN+rVV10 points of a first look at a cluster (first steps chosen on PET-MAD-S v1.6.0, corrected to them), in the DFT code, 6 runs (108 atoms): 33 to 60 s each on one H100.", "r²SCAN+rVV10 points of a first look at a cluster (first steps chosen on PET-OMat-S v1.0.0, corrected to them), in the DFT code, 7 runs (108 atoms): 29 to 41 s each on one H100.", "r²SCAN+rVV10 points that relax a cluster (first steps chosen on PET-OMat-S v1.0.0, corrected to them), in the DFT code, 3 runs (108 atoms): 31 to 69 s each on one H100.", "r²SCAN+rVV10 points that relax a cluster (first steps chosen on PET-MAD-S v1.6.0, corrected to them), in the DFT code, 4 runs (108 atoms): 49 to 79 s each on one H100.", "r²SCAN+rVV10 points that relax a cluster, with the search for lower states (first steps chosen on PET-MAD-S v1.6.0, corrected to them), in the DFT code, 2 runs (108 atoms): 113 to 133 s each on one H100.", "r²SCAN+rVV10 points that relax a cluster, with the search for lower states (first steps chosen on PET-OMat-S v1.0.0, corrected to them), in the DFT code, 2 runs (108 atoms): 103 to 114 s each on one H100.", "RPBE points that relax a cluster, with the search for lower states (first steps chosen on PET-MAD-S v1.6.0, corrected to them), in the DFT code (108 atoms): 71 s on one H100.", "PBEsol points that relax a cluster, with the search for lower states (first steps chosen on PET-MAD-S v1.6.0, corrected to them), in the DFT code (108 atoms): 93 s on one H100.", "r²SCAN+rVV10 single points of a cluster lifted off its slab, with the search for lower states, in the DFT code, 2 runs (4 atoms): 13 to 21 s each on one H100.", "RPBE points that relax a cluster, with the search for lower states (first steps chosen on PET-OMat-S v1.0.0, corrected to them), in the DFT code (108 atoms): 123 s on one H100.", "PBEsol points that relax a cluster, with the search for lower states (first steps chosen on PET-OMat-S v1.0.0, corrected to them), in the DFT code (108 atoms): 79 s on one H100."]}